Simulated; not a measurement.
{"interface": "coincidence interface of Ru(0001) with β-Si3N4(0001)", "series": ["Clean interfaces of Ru(0001) with liners and caps", "Clean interfaces of conductors with β-Si3N4(0001)"], "method": "Plane-wave PAW r²SCAN in our DFT code, at 0 K, with a smooth cutoff centred on 510 eV. The cell is a superlattice of 318 atoms and 158 Å², with no vacuum. The wire, Ru, has its own lattice, and its partner is strained to fit. The atoms and the period were relaxed with 2×2 k-points in the plane and 0.25 eV of Gaussian smearing. The works are from single points with 3×3 k-points and 0.2 eV, extrapolated to no smearing, each with a search for lower electronic states, magnetic ones included. The superlattice's k-points are staggered along z on purpose, for which our DFT code can warn of an asymmetric mesh. A parted cell has 13 Å of vacuum and a dipole correction, and was shaken and relaxed, with the atoms at the superlattice's second interface held. No reconstruction of a bare face was searched for. r²SCAN+rVV10, PBEsol and RPBE are single points on those structures, scaled to their own volumes of Ru.", "search": "The learned potentials PET-MAD-XS and PET-MAD proposed forms of a slab, in two independent searches. They made 74 relaxations and 96 short anneals, over translations of one crystal and over the number of Ru atoms at the interface. DFT's low forms then had 4 anneals of 20 ps on another learned potential. The orientation and the partner's termination were chosen, and not searched. The interface was kept sharp, so mixing and reaction weren't tried. r²SCAN relaxed 9 of the forms. The lowest (on the finer mesh, where several were close), or a more symmetric one within 0.03 eV of it, was closed into the superlattice, whose second interface is as cut. That was relaxed again when shaken, and with the potential's likeliest vacancies and extra Ru atoms. Nothing there was over 0.05 eV lower.", "known_errors": "On the same structures of nine interfaces with small repeats and no magnetic metal, two of them with compound wires, VASP's r²SCAN (with rVV10 for one), on other k-points, gave works of separation within 0.05 J/m², and within 1.4%, of our DFT code's. In 12 interfaces with elemental wires that were drawn at random, and in five on SiO2, further anneals of twice the length, from another seed, found no form over 0.05 eV lower. No conductor's thickness was tested. A real liner is often amorphous, off its formula, oxidised or mixed with the wire, and a small cell has no widely spaced misfit dislocations.", "lab_check": "This sort missed its lab check, of works of adhesion. Differences between pairs were off by 1.35 J/m², or 143% of their measured size. Ours was the weakest of the one to three interfaces that we calculated for a pair. Those are at 0 K, and their bare faces can be far more reactive than real ones, while most measurements were made hot.", "doubts": ["Some of these results are doubtful; see the notes after them."], "works": {"about": "The work of adhesion parts the two materials, and leaves a perfect face of Ru. It's also the work of separation. The last work parts the wire itself, and leaves its 25 nearest atoms in the cell on the partner, in the nearest minimum.", "work_of_adhesion_J_m2": {"r²SCAN": 2.63, "r²SCAN+rVV10": 3.16, "PBEsol": 2.83, "RPBE": 1.97}, "work_of_parting_within_the_wire_J_m2": {"r²SCAN": 5.14, "r²SCAN+rVV10": 5.89, "PBEsol": 5.61, "RPBE": 4.38}, "weaker_cut_by_the_works_of_separation_and_of_parting": {"between the materials": ["r²SCAN", "r²SCAN+rVV10", "PBEsol", "RPBE"]}}, "r²SCAN": {"surface_cells_of_wire_and_partner": [25, 3], "angle_between_their_shortest_lattice_vectors_deg": 30.0, "wire_strain_percent": 0, "partner_principal_strains_percent": [2.6, 2.6], "wire_thickness_A": 12.5, "partner_thickness_A": 12.0, "wire_atoms_in_a_full_layer": 25, "wire_atoms_added_at_the_interface": 0, "wires_outer_layers": [{"atoms": 25, "spacing_from_the_partners_first_layer_A": 2.01}], "pairs_across_the_interface": {"Ru-N": {"shortest_A": 2.09, "within_2.6_A": {"pairs_per_nm2": 11.4, "mean_A": 2.26}}, "Ru-Si": {"shortest_A": 2.3, "within_3.08_A": {"pairs_per_nm2": 17.1, "mean_A": 2.69}}}, "layers": {"the wire's first layer": {"Ru": {"atoms": 25, "bader_charge_e": 0.03, "range_of_heights_A": 0.27}}, "the partner's first layer": {"N": {"atoms": 12, "bader_charge_e": -2.05, "range_of_heights_A": 0.13}, "Si": {"atoms": 9, "bader_charge_e": 2.56, "range_of_heights_A": 0.05}}, "the wire's middle": {"Ru": {"atoms": 50, "bader_charge_e": -0.01}}, "the partner's middle": {"N": {"atoms": 24, "bader_charge_e": -2.39}, "Si": {"atoms": 18, "bader_charge_e": 3.19}}}, "work_functions_of_the_bare_faces_eV": {"wire": 5.03}, "sum_of_the_sizes_of_the_atoms_moments_muB": {"joined": 0.0, "parted between the materials": 0.0, "parted within the wire": 7.9}, "with_more_or_fewer_of_the_wires_atoms": {"about": "These are on the relaxations' mesh, with atoms taken from or given to bulk Ru. The search's slabs have only about 8 Å of the wire, with a free face, and could slide and rebuild. The defects began in the wire's first two layers, and were relaxed with the period and the second interface held, so the two can differ.", "lowest_formation_energy_found_in_the_superlattice_eV": {"vacancy": 1.03, "extra atom": 1.79}, "lowest_slab_found_by_atoms_added_eV": {"-2": 1.35, "-1": 1.1, "0": 0.0, "+1": 1.66}}}, "structure": {"about": "The superlattice's repeat, relaxed in r²SCAN, in Å. The interface is at z = 12.28, with the wire below it, and x is the wire's [2-1-10].", "cell": [[13.522, 0.0, 0.0], [-6.761, 11.71, 0.0], [0.0, 0.0, 24.551]], "atoms": ["Ru 6.314 7.772 0.618", "Ru -3.128 5.488 0.618", "Ru -3.189 10.163 0.618", "Ru 2.240 0.791 0.638", "Ru -0.438 5.472 0.638", "Ru 4.955 5.450 0.638", "Ru -0.457 0.888 0.662", "Ru 0.995 7.759 0.662", "Ru 6.220 3.066 0.662", "Ru 4.950 10.166 0.680", "Ru 9.002 3.110 0.680", "Ru -0.434 10.147 0.680", "Ru 7.588 5.405 0.707", "Ru -5.877 10.243 0.707", "Ru -1.715 7.775 0.707", "Ru -1.814 3.144 0.735", "Ru 4.944 0.763 0.735", "Ru 3.627 7.806 0.735", "Ru -4.508 7.808 0.788", "Ru 0.849 3.183 0.823", "Ru 3.578 3.050 0.823", "Ru 2.329 5.480 0.823", "Ru 10.392 0.820 0.839", "Ru 2.273 10.108 0.839", "Ru 7.614 0.785 0.839", "Ru 4.983 8.601 2.733", "Ru 10.341 3.921 2.733", "Ru -1.807 10.901 2.733", "Ru 9.011 6.202 2.753", "Ru 7.623 8.612 2.753", "Ru -3.117 8.609 2.753", "Ru 7.649 3.891 2.761", "Ru 6.303 10.948 2.761", "Ru -0.434 8.585 2.761", "Ru 0.913 1.542 2.777", "Ru 0.876 6.245 2.777", "Ru 4.968 3.926 2.777", "Ru 11.734 1.577 2.784", "Ru 6.288 1.569 2.784", "Ru 2.257 8.567 2.784", "Ru -0.495 3.940 2.806", "Ru 3.596 1.507 2.806", "Ru 3.657 6.266 2.806", "Ru 2.252 3.904 2.815", "Ru 6.312 6.271 2.845", "Ru -4.489 10.916 2.845", "Ru -1.827 6.237 2.845", "Ru 3.631 10.941 2.861", "Ru 8.991 1.580 2.861", "Ru 0.896 10.902 2.861", "Ru 7.668 5.458 4.905", "Ru 7.651 10.148 4.905", "Ru -1.801 7.817 4.905", "Ru -4.508 7.808 4.908", "Ru 2.249 0.780 4.911", "Ru -0.452 5.470 4.911", "Ru 4.960 5.464 4.911", "Ru 4.973 10.137 4.922", "Ru 9.016 3.144 4.922", "Ru -0.471 10.142 4.922", "Ru 6.304 7.820 4.923", "Ru 10.357 5.455 4.923", "Ru -3.143 10.147 4.923", "Ru 0.886 3.117 4.927", "Ru 3.618 3.115 4.927", "Ru 2.254 5.481 4.927", "Ru -0.453 0.784 4.929", "Ru 0.903 7.807 4.929", "Ru 6.307 3.122 4.929", "Ru 10.371 0.795 4.933", "Ru 2.261 10.138 4.933", "Ru 7.646 0.780 4.933", "Ru 11.708 3.121 4.938", "Ru 4.964 0.775 4.938", "Ru 3.607 7.817 4.938", "Ru 2.252 3.904 7.031", "Ru 9.018 6.263 7.036", "Ru 7.673 8.576 7.036", "Ru -3.173 8.584 7.036", "Ru 7.671 3.901 7.055", "Ru 6.301 10.923 7.055", "Ru -0.454 8.599 7.055", "Ru 4.940 8.591 7.059", "Ru 10.372 3.888 7.059", "Ru -1.793 10.944 7.059", "Ru 6.315 6.241 7.069", "Ru -4.516 10.927 7.069", "Ru -1.803 6.255 7.069", "Ru 3.604 10.924 7.075", "Ru 9.019 1.565 7.075", "Ru 0.895 10.934 7.075", "Ru 0.898 1.569 7.078", "Ru 0.907 6.245 7.078", "Ru 4.952 3.899 7.078", "Ru 11.736 1.550 7.079", "Ru 6.310 1.585 7.079", "Ru 2.232 8.579 7.079", "Ru -0.437 3.891 7.082", "Ru 3.609 1.582 7.082", "Ru 3.585 6.240 7.082", "Ru 6.317 7.817 9.139", "Ru 10.353 5.468 9.139", "Ru -3.153 10.138 9.139", "Ru 7.725 5.456 9.142", "Ru 7.621 10.099 9.142", "Ru -1.827 7.868 9.142", "Ru 2.248 0.803 9.149", "Ru -0.431 5.458 9.149", "Ru 4.940 5.451 9.149", "Ru -1.746 3.083 9.201", "Ru 4.964 0.852 9.201", "Ru 3.540 7.778 9.201", "Ru 4.947 10.152 9.202", "Ru 9.016 3.114 9.202", "Ru -0.445 10.157 9.202", "Ru 10.374 0.770 9.204", "Ru 2.238 10.148 9.204", "Ru 7.667 0.795 9.204", "Ru -4.508 7.808 9.228", "Ru -0.429 0.746 9.239", "Ru 0.858 7.806 9.239", "Ru 6.328 3.162 9.239", "Ru 0.902 3.091 9.256", "Ru 3.632 3.142 9.256", "Ru 2.223 5.481 9.256", "Ru 6.359 6.265 11.099", "Ru -4.517 10.877 11.099", "Ru -1.846 6.281 11.099", "Ru 4.898 8.468 11.209", "Ru 10.499 3.914 11.209", "Ru -1.879 11.042 11.209", "Ru 2.252 3.904 11.250", "Ru 3.542 10.934 11.254", "Ru 9.041 1.506 11.254", "Ru 0.935 10.983 11.254", "Ru 11.723 1.420 11.270", "Ru 6.429 1.638 11.270", "Ru 2.127 8.655 11.270", "Ru 9.041 6.181 11.293", "Ru 7.590 8.597 11.293", "Ru -3.113 8.645 11.293", "Ru 7.683 4.006 11.319", "Ru 6.386 10.861 11.319", "Ru -0.551 8.556 11.319", "Ru 0.970 1.506 11.343", "Ru 0.817 6.214 11.343", "Ru 4.971 3.993 11.343", "Ru -0.352 3.894 11.364", "Ru 3.563 1.654 11.364", "Ru 3.546 6.165 11.364", "N 4.509 5.027 13.214", "N 0.152 5.298 13.214", "N 2.096 1.389 13.214", "N -2.150 8.768 13.216", "N 7.003 9.370 13.216", "N 8.666 5.286 13.216", "Si 5.629 6.383 13.273", "Si -4.050 11.451 13.273", "Si -1.582 5.590 13.273", "Si 5.294 9.535 13.301", "Si -1.153 10.165 13.301", "Si 9.377 3.723 13.301", "N 11.308 1.211 13.310", "N 6.818 1.384 13.310", "N 2.153 9.119 13.310", "Si 2.861 7.554 13.319", "Si 5.109 1.552 13.319", "Si -1.213 2.607 13.319", "N 4.631 7.881 13.346", "N -2.254 11.566 13.346", "N 11.141 3.976 13.346", "N 2.252 3.904 14.512", "N 9.013 0.001 14.545", "N -4.508 7.808 14.568", "Si 1.201 5.303 14.612", "Si 1.567 2.295 14.612", "Si 3.989 4.115 14.612", "Si 7.917 1.390 14.619", "Si 1.598 10.067 14.619", "Si 10.764 0.256 14.619", "Si 7.994 9.245 14.631", "Si 8.278 6.206 14.631", "Si -2.754 7.972 14.631", "N 4.743 10.365 14.700", "N -0.158 10.227 14.700", "N 8.933 2.831 14.700", "N 2.268 6.703 14.716", "N 4.668 2.492 14.716", "N -0.179 2.518 14.716", "N 6.555 6.383 14.737", "N -4.513 10.649 14.737", "N -2.045 6.391 14.737", "N -2.246 8.845 16.084", "N 6.984 9.248 16.084", "N 8.780 5.330 16.084", "N 4.509 4.940 16.091", "N 0.227 5.341 16.091", "N 2.021 1.432 16.091", "N 4.500 7.816 16.104", "N 4.517 0.002 16.104", "N 11.263 3.895 16.104", "N 11.267 1.057 16.107", "N 6.972 1.425 16.107", "N 2.040 9.231 16.107", "Si 5.224 9.437 16.111", "Si -1.203 10.274 16.111", "Si 9.497 3.712 16.111", "Si 2.743 7.615 16.136", "Si 5.221 1.624 16.136", "Si -1.207 2.474 16.136", "Si 5.536 6.382 16.137", "Si -4.005 11.532 16.137", "Si -1.535 5.509 16.137", "N -4.508 7.808 17.513", "N 2.252 3.904 17.516", "Si 7.973 9.237 17.523", "Si 8.295 6.192 17.523", "Si -2.750 7.994 17.523", "N 9.013 0.001 17.525", "Si 7.967 1.426 17.533", "Si 1.542 10.092 17.533", "Si 10.771 0.195 17.533", "Si 1.210 5.332 17.534", "Si 1.537 2.288 17.534", "Si 4.010 4.093 17.534", "N 4.744 10.293 17.549", "N -0.221 10.262 17.549", "N 8.995 2.868 17.549", "N 6.532 6.362 17.573", "N -4.519 10.680 17.573", "N -2.016 6.381 17.573", "N 2.238 6.769 17.576", "N 4.740 2.484 17.576", "N -0.222 2.460 17.576", "N -2.240 8.842 18.963", "N 6.984 9.255 18.963", "N 8.775 5.326 18.963", "N 11.286 1.036 18.978", "N 6.981 1.452 18.978", "N 2.012 9.225 18.978", "N 4.519 4.940 18.979", "N 0.222 5.350 18.979", "N 2.015 1.424 18.979", "Si 5.220 9.422 18.986", "Si -1.214 10.285 18.986", "Si 9.512 3.715 18.986", "Si 5.547 6.379 19.019", "Si -4.013 11.524 19.019", "Si -1.538 5.521 19.019", "Si 2.746 7.616 19.023", "Si 5.220 1.621 19.023", "Si -1.209 2.476 19.023", "N 4.505 7.805 19.025", "N 4.504 0.003 19.025", "N -2.252 3.905 19.025", "Si 7.975 9.235 20.395", "Si 8.296 6.195 20.395", "Si -2.753 7.993 20.395", "Si 7.975 1.438 20.406", "Si 1.527 10.094 20.406", "Si 10.776 0.182 20.406", "N -4.508 7.808 20.415", "Si 1.208 5.332 20.416", "Si 1.538 2.286 20.416", "Si 4.011 4.095 20.416", "N 4.733 10.274 20.418", "N -0.232 10.281 20.418", "N 9.017 2.868 20.418", "N 9.013 0.001 20.437", "N 2.252 3.904 20.439", "N 6.539 6.374 20.464", "N -4.513 10.667 20.464", "N -2.029 6.382 20.464", "N 2.239 6.765 20.468", "N 4.736 2.486 20.468", "N -0.218 2.463 20.468", "N -2.257 8.893 21.804", "N 6.948 9.215 21.804", "N 8.827 5.316 21.804", "N 11.282 1.070 21.818", "N 6.953 1.432 21.818", "N 2.044 9.211 21.818", "N 4.525 4.998 21.819", "N 0.169 5.326 21.819", "N 2.063 1.390 21.819", "Si 5.194 9.401 21.879", "Si -1.219 10.318 21.879", "Si 9.543 3.704 21.879", "Si 5.563 6.399 21.944", "Si -4.003 11.500 21.944", "Si -1.563 5.524 21.944", "Si 2.723 7.603 21.953", "Si 5.221 1.648 21.953", "Si -1.186 2.462 21.953", "N 4.488 7.787 22.009", "N 4.497 0.027 22.009", "N -2.228 3.900 22.009", "N -4.508 7.808 23.184", "N 4.724 10.329 23.203", "N -0.181 10.261 23.203", "N 8.974 2.833 23.203", "N 2.252 3.904 23.213", "Si 7.971 1.469 23.215", "Si 1.502 10.075 23.215", "Si 10.805 0.170 23.215", "N 9.013 0.001 23.216", "Si 7.904 9.185 23.232", "Si 8.375 6.158 23.232", "Si -2.761 8.080 23.232", "Si 1.082 5.337 23.281", "Si 1.597 2.174 23.281", "Si 4.079 4.202 23.281", "N 2.041 6.818 23.372", "N 4.882 2.631 23.372", "N -0.166 2.264 23.372", "N 6.606 6.427 23.380", "N -4.501 10.583 23.380", "N -2.109 6.414 23.380"]}, "notes_on_the_results": {"doubts": ["For the cell that is parted in the wire our DFT code warned of lost_moment (in PBEsol and RPBE) and unconfirmed_state (in RPBE)."]}, "run_times": ["search for the interface's forms with the learned potentials PET-MAD-XS and PET-MAD, 2 runs (268 atoms): 1,630 to 1,677 s each on 16 vCPUs (AMD EPYC).", "r²SCAN relaxation of a bulk crystal, in our DFT code, 2 runs (2 to 14 atoms): 8 to 13 s each on 8 vCPUs (AMD EPYC).", "r²SCAN relaxation, in our DFT code, 18 runs (266 to 319 atoms): 12 to 63 s each on one H200.", "r²SCAN relaxation, in our DFT code, 2 runs (268 atoms): 19 to 21 s each on one H100.", "anneals by molecular dynamics, and relaxations with a learned potential, and not DFT (268 atoms): 453 s on one shared H100.", "r²SCAN single point, in our DFT code, 6 runs (268 to 318 atoms): 14 to 481 s each on one H200.", "search for the second interface's translation with the learned potential PET-MAD (318 atoms): 72 s on 8 vCPUs (AMD EPYC).", "search for vacancies and extra atoms with the learned potential PET-MAD (318 atoms): 428 s on 16 vCPUs (AMD EPYC).", "r²SCAN+rVV10 relaxation of a bulk crystal, in our DFT code (2 atoms): 11 s on 8 vCPUs (AMD EPYC).", "r²SCAN+rVV10 single point, in our DFT code, 2 runs (318 atoms): 77 to 377 s each on one H200.", "PBEsol relaxation of a bulk crystal, in our DFT code (2 atoms): 10 s on 8 vCPUs (AMD EPYC).", "PBEsol single point, in our DFT code, 3 runs (318 atoms): 41 to 80 s each on one H200.", "RPBE relaxation of a bulk crystal, in our DFT code (2 atoms): 13 s on 8 vCPUs (AMD EPYC).", "RPBE single point, in our DFT code, 3 runs (318 atoms): 45 to 223 s each on one H200.", "r²SCAN+rVV10 single point, in our DFT code (318 atoms): 110 s on one H100."]}